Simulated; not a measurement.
{"subject": "Diffusion of Ta in place of Al, with one Al vacancy, along the Σ5 (210)[001] symmetric tilt boundary of Al3Sc (L12)", "series": ["Vacancies, alone or with a guest, diffusing along the Σ5 (210)[001] symmetric tilt boundary of Al3Sc (L12), in which the moving element changes", "Diffusion of Ta in place of Al, with one Al vacancy, along grain boundaries of Al3Sc (L12), in which the boundary changes"], "method": "Plane-wave PAW r²SCAN, at a cutoff of 330 eV, with no spin–orbit coupling, zero-point energy, tunnelling or entropy. The periodic cell has 168 sites and one defect, 9.1 Å from its images. Its size is fixed, as are the atoms at its second boundary, 13.2 Å away. The perfect crystal's cell has 108 sites, and meshes that are about as dense. A learned potential proposed the defect's forms and the hops between them, some of several atoms at once, within about 4.5 Å of the boundary. An optimiser of ours then relaxed on r²SCAN's forces the forms that might be lowest, and the forms and saddles of the lowest routes, aiming at 0.03 eV/Å, on 3 k-points and with a Gaussian smearing of 0.25 eV. Those runs had no spin. It passed by those of the host's hops that the potential, corrected by the case's DFT results, put about 0.3 eV or more under their route's top. Hops in which atoms pass from site to site in a ring round the cell, or that take an antisite about half its width from the rest of the defect, were left out. Each relaxed hop was traced from end to end, in steps that move no atom by more than about 1 Å, so a short one may have no points but its ends and its top. No frequencies were calculated. Each energy is a single point on 18 k-points, with a search for lower electronic states, extrapolated from a smearing of 0.15 eV. There the program solves a few k-points and interpolates to the rest, and the search's trials take a coarser mesh. The other methods are such single points on r²SCAN's deciding structures, on 18 k-points, scaled to their own volume of Al3Sc: PBEsol (300 eV, lengths × 0.9961) and RPBE (300 eV, lengths × 1.0128). Lengths, charges and moments are r²SCAN's. A route is a chain of hops that carries Ta on without end, at least partly along the named direction, and its migration barrier is its highest point over that defect's lowest form. A guest and its vacancy or extra atom travel together, within about half the cell's width, so routes on which they part are left out. Of the host's atoms only Al was sent from site to site, so forms and routes with antisites weren't sought, though any that turned up count. They could raise or lower the barrier. Each migration barrier counts from the lowest state in its own cell, so where the boundary binds the mover it can have a higher one than the crystal and still carry more.", "known_errors": "In random cases without a gap, a second search, twice as hard and on another potential, changed the easiest direction's value by 0.03 eV on average (2% of the mean value), and by over 0.1 eV in 4 of 32, and the other direction's by 0.02 eV on average (1% of the mean value), and by over 0.1 eV in 3 of 32. In tests, mostly of metals' grain boundaries, a new search in a cell of about twice the area changed the easiest direction's value by 0.15 eV on average (8% of the mean value), and by over 0.1 eV in 7 of 12, and the other direction's by 0.13 eV on average (6% of the mean value), and by over 0.1 eV in 3 of 11. One ordered boundary or interface at 0 K isn't a real one, which is more disordered and has many routes. ", "lab_check": "Too few measurements could be compared to pass or fail our migration barriers in conducting compounds. The mean error of r²SCAN was 1.56 eV for 3 loosely measured activation energies of guests in films of TiN (205% of their size, with all of ours too high). Such measurements disagree widely, and a film may have open gaps between its grains.", "clean_boundary": {"method": "r²SCAN", "crystal": "L12", "sigma": 5, "disorientation_deg": 36.87, "energy_J_m2": 0.9, "excess_volume_A": 0.41, "work_of_separation_J_m2": 2.28, "roomiest_hole_radius_A": 2.34, "roomiest_hole_radius_in_the_bulk_A": 2.04, "repeat_in_coincidence_cells": 1, "found_by": "A search of 1,721 trials on interatomic potentials, ranked by the learned PET-MAD, varied the grains' slide, the boundary's number of atoms and its repeat, at the crystal's composition. r²SCAN relaxed the lowest candidates, and this is the lowest of those that ended soundly, or the simplest that ties with it. Another form lies within 3% of its energy."}, "in_the_perfect_crystal": [{"defect": "Ta in place of Al, with one Al vacancy", "searched": {"PET-MAD": {"starts": 30, "forms": 9, "paths": 18}, "r²SCAN": {"forms": 2, "paths": 1}}, "forms": [{"form": "A", "Ta": {"neighbours_A": {"Al": [2.82, 2.82, 2.82, 2.82, 2.82, 2.82, 2.84, 2.84], "Sc": [2.93, 2.93, 2.96, 2.96]}, "next_atom_beyond_those_A": 4.06, "Voronoi_volume_A3": 16.6, "from_the_nearest_Al_site_A": 0.01, "Bader_charge_e": -0.7}, "emptiest_Al_site_before_it_was_emptied": {"neighbours_A": {"Sc": [2.89, 2.89, 2.89, 2.89], "Al": [2.89, 2.89, 2.89, 2.89, 2.89, 2.89, 2.89, 2.89]}, "next_atom_beyond_those_A": 4.09, "Voronoi_volume_A3": 17.1}, "nearest_atom_to_that_site_now_A": 2.86, "Ta_to_that_A": 4.07, "over_the_lowest_form_eV": {"r²SCAN": 0.0}}, {"form": "B", "Ta": {"neighbours_A": {"Al": [2.8, 2.8, 2.83, 2.84, 2.86, 2.87, 2.87], "Sc": [2.94, 2.94, 2.96, 2.96]}, "next_atom_beyond_those_A": 3.93, "Voronoi_volume_A3": 18.4, "from_the_nearest_Al_site_A": 0.09, "Bader_charge_e": -0.63}, "emptiest_Al_site_before_it_was_emptied": {"neighbours_A": {"Sc": [2.89, 2.89, 2.89, 2.89], "Al": [2.89, 2.89, 2.89, 2.89, 2.89, 2.89, 2.89, 2.89]}, "next_atom_beyond_those_A": 4.09, "Voronoi_volume_A3": 17.1}, "nearest_atom_to_that_site_now_A": 2.81, "Ta_to_that_A": 2.81, "over_the_lowest_form_eV": {"r²SCAN": 0.58}}], "main_hops": [{"hop": 1, "between_forms": ["B", "B"], "atoms_that_move_A": [["Ta", 2.73]], "Ta_at_the_top": {"neighbours_A": {"Al": [2.62, 2.62, 3.0, 3.0, 3.15, 3.15], "Sc": [2.77, 2.77]}, "next_atom_beyond_those_A": 3.73, "Voronoi_volume_A3": 21.4, "Bader_charge_e": -0.9, "moment_muB": 0.53}, "top_over_its_two_ends_eV": {"r²SCAN": [0.98, 0.98]}, "top_over_the_lowest_form_eV": {"r²SCAN": 1.56}}], "lowest_route_in_any_direction": {"hops_in_a_repeat": 6, "repeat_A": 4.09, "highest_hop": 1, "migration_barrier_eV": {"r²SCAN": 1.56, "PBEsol": 1.5, "RPBE": 1.52}}}], "at_the_boundary": [{"defect": "Ta in place of Al, with one Al vacancy", "searched": {"PET-MAD": {"starts": 131, "forms": 132, "paths": 378}, "r²SCAN": {"forms": 29, "paths": 14, "further_tops_looked_at": 10}}, "forms": [{"form": "A", "Ta": {"height_A": 1.94, "neighbours_A": {"Al": [2.7, 2.72, 2.72, 2.79, 2.79, 2.79, 2.87, 2.88], "Sc": [2.98, 2.99, 3.17, 3.25]}, "next_atom_beyond_those_A": 4.02, "Voronoi_volume_A3": 16.8, "from_the_nearest_Al_site_A": 0.05}, "emptiest_Al_site_before_it_was_emptied": {"height_A": 1.26, "neighbours_A": {"Al": [2.56, 2.69, 2.75, 2.77, 2.77, 3.07], "Sc": [2.85, 2.85, 2.96, 2.96]}, "next_atom_beyond_those_A": 3.89, "Voronoi_volume_A3": 17.1}, "nearest_atom_to_that_site_now_A": 2.41, "Ta_to_that_A": 4.7, "over_the_lowest_form_eV": {"r²SCAN": 0.0}}, {"form": "B", "Ta": {"height_A": 1.95, "neighbours_A": {"Al": [2.71, 2.74, 2.77, 2.78, 2.81, 2.82, 2.84, 2.89], "Sc": [2.96, 2.99, 3.11, 3.19]}, "next_atom_beyond_those_A": 4.02, "Voronoi_volume_A3": 16.8, "from_the_nearest_Al_site_A": 0.03}, "emptiest_Al_site_before_it_was_emptied": {"height_A": 0.22, "neighbours_A": {"Al": [2.56, 2.6, 2.69, 2.76, 2.76, 2.86], "Sc": [3.07, 3.07, 3.31, 3.31]}, "next_atom_beyond_those_A": 3.94, "Voronoi_volume_A3": 18.8}, "nearest_atom_to_that_site_now_A": 2.18, "Ta_to_that_A": 4.84, "over_the_lowest_form_eV": {"r²SCAN": 0.02}}, {"form": "C", "Ta": {"height_A": 0.09, "neighbours_A": {"Al": [2.58, 2.66, 2.78, 2.78, 2.78, 2.82], "Sc": [3.07, 3.08]}, "next_atom_beyond_those_A": 3.32, "Voronoi_volume_A3": 18.9, "from_the_nearest_Al_site_A": 0.16}, "emptiest_Al_site_before_it_was_emptied": {"height_A": 0.22, "neighbours_A": {"Al": [2.56, 2.6, 2.69, 2.76, 2.76, 2.86], "Sc": [3.07, 3.07, 3.31, 3.31]}, "next_atom_beyond_those_A": 3.94, "Voronoi_volume_A3": 18.8}, "nearest_atom_to_that_site_now_A": 2.14, "Ta_to_that_A": 4.48, "over_the_lowest_form_eV": {"r²SCAN": 0.46}}, {"form": "D", "Ta": {"height_A": 1.89, "neighbours_A": {"Al": [2.65, 2.72, 2.72, 2.75, 2.79, 2.88, 2.88], "Sc": [2.97, 3.0, 3.16, 3.31]}, "next_atom_beyond_those_A": 4.03, "Voronoi_volume_A3": 18.2, "from_the_nearest_Al_site_A": 0.07}, "emptiest_Al_site_before_it_was_emptied": {"height_A": 0.22, "neighbours_A": {"Al": [2.56, 2.6, 2.69, 2.76, 2.76, 2.86], "Sc": [3.07, 3.07, 3.31, 3.31]}, "next_atom_beyond_those_A": 3.94, "Voronoi_volume_A3": 18.8}, "nearest_atom_to_that_site_now_A": 2.11, "Ta_to_that_A": 2.74, "over_the_lowest_form_eV": {"r²SCAN": 0.53}}, {"form": "E", "Ta": {"height_A": 0.82, "neighbours_A": {"Al": [2.61, 2.7, 2.81, 2.91, 2.93, 3.05, 3.27], "Sc": [2.99, 3.07]}, "next_atom_beyond_those_A": 3.54, "Voronoi_volume_A3": 20.6, "from_the_nearest_Al_site_A": 1.2}, "emptiest_Al_site_before_it_was_emptied": {"height_A": 1.93, "neighbours_A": {"Al": [2.76, 2.76, 2.77, 2.77, 2.89, 2.89, 2.98, 2.98], "Sc": [2.94, 2.95, 3.11, 3.24]}, "next_atom_beyond_those_A": 4.09, "Voronoi_volume_A3": 17.5}, "nearest_atom_to_that_site_now_A": 1.59, "Ta_to_that_A": 1.59, "over_the_lowest_form_eV": {"r²SCAN": 0.91}}, {"form": "F", "Ta": {"height_A": 0.81, "neighbours_A": {"Al": [2.59, 2.61, 2.73, 2.81, 2.89, 2.96, 3.12], "Sc": [3.04, 3.2]}, "next_atom_beyond_those_A": 3.29, "Voronoi_volume_A3": 19.2, "from_the_nearest_Al_site_A": 1.18}, "emptiest_Al_site_before_it_was_emptied": {"height_A": 0.22, "neighbours_A": {"Al": [2.56, 2.6, 2.69, 2.76, 2.76, 2.86], "Sc": [3.07, 3.07, 3.31, 3.31]}, "next_atom_beyond_those_A": 3.94, "Voronoi_volume_A3": 18.8}, "nearest_atom_to_that_site_now_A": 1.93, "Ta_to_that_A": 4.23, "host_atoms_well_off_their_sites": 1, "over_the_lowest_form_eV": {"r²SCAN": 0.97}}, {"form": "G", "Ta": {"height_A": 0.09, "neighbours_A": {"Al": [2.59, 2.59, 2.68, 2.78, 2.81, 2.81], "Sc": [3.02, 3.05]}, "next_atom_beyond_those_A": 3.25, "Voronoi_volume_A3": 18.5, "from_the_nearest_Al_site_A": 0.22}, "emptiest_Al_site_before_it_was_emptied": {"height_A": 1.93, "neighbours_A": {"Al": [2.76, 2.76, 2.77, 2.77, 2.89, 2.89, 2.98, 2.98], "Sc": [2.94, 2.95, 3.11, 3.24]}, "next_atom_beyond_those_A": 4.09, "Voronoi_volume_A3": 17.5}, "nearest_atom_to_that_site_now_A": 2.52, "Ta_to_that_A": 4.66, "over_the_lowest_form_eV": {"r²SCAN": 1.0}}, {"form": "H", "Ta": {"height_A": 1.19, "neighbours_A": {"Al": [2.62, 2.72, 2.78, 2.8, 2.81, 2.83], "Sc": [2.88, 2.89, 2.92, 2.93]}, "next_atom_beyond_those_A": 3.75, "Voronoi_volume_A3": 17.3, "from_the_nearest_Al_site_A": 0.1}, "emptiest_Al_site_before_it_was_emptied": {"height_A": 0.22, "neighbours_A": {"Al": [2.56, 2.6, 2.69, 2.76, 2.76, 2.86], "Sc": [3.07, 3.07, 3.31, 3.31]}, "next_atom_beyond_those_A": 3.94, "Voronoi_volume_A3": 18.8}, "nearest_atom_to_that_site_now_A": 2.17, "Ta_to_that_A": 4.93, "over_the_lowest_form_eV": {"r²SCAN": 1.15}}, {"form": "I", "Ta": {"height_A": 0.88, "neighbours_A": {"Al": [2.78, 2.8, 2.83, 2.91, 2.93, 2.98], "Sc": [2.92, 2.92, 2.97, 3.02]}, "next_atom_beyond_those_A": 3.57, "Voronoi_volume_A3": 19.8, "from_the_nearest_Al_site_A": 0.51}, "emptiest_Al_site_before_it_was_emptied": {"height_A": 0.22, "neighbours_A": {"Al": [2.56, 2.6, 2.69, 2.76, 2.76, 2.86], "Sc": [3.07, 3.07, 3.31, 3.31]}, "next_atom_beyond_those_A": 3.94, "Voronoi_volume_A3": 18.8}, "nearest_atom_to_that_site_now_A": 2.09, "Ta_to_that_A": 4.6, "host_atoms_well_off_their_sites": 1, "over_the_lowest_form_eV": {"r²SCAN": 1.29}}, {"form": "J", "Ta": {"height_A": 0.89, "neighbours_A": {"Al": [2.61, 2.78, 2.86, 2.87, 2.91, 2.94, 3.3, 3.48], "Sc": [2.9, 2.97, 2.99, 3.02]}, "next_atom_beyond_those_A": 4.14, "Voronoi_volume_A3": 18.8, "from_the_nearest_Al_site_A": 0.42}, "emptiest_Al_site_before_it_was_emptied": {"height_A": 1.26, "neighbours_A": {"Al": [2.56, 2.69, 2.75, 2.77, 2.77, 3.07], "Sc": [2.85, 2.85, 2.96, 2.96]}, "next_atom_beyond_those_A": 3.89, "Voronoi_volume_A3": 17.1}, "nearest_atom_to_that_site_now_A": 2.39, "Ta_to_that_A": 4.16, "host_atoms_well_off_their_sites": 1, "over_the_lowest_form_eV": {"r²SCAN": 1.41}}], "main_hops": [{"hop": 1, "between_forms": ["E", "D"], "atoms_that_move_A": [["Ta", 1.56]], "Ta_at_the_top": {"height_A": 1.26, "neighbours_A": {"Al": [2.64, 2.74, 2.76, 2.96, 3.06, 3.14], "Sc": [3.06, 3.12]}, "next_atom_beyond_those_A": 3.43, "Voronoi_volume_A3": 20.6}, "top_over_its_two_ends_eV": {"r²SCAN": [0.11, 0.49]}, "top_over_the_lowest_form_eV": {"r²SCAN": 1.02}}, {"hop": 2, "between_forms": ["C", "G"], "atoms_that_move_A": [["Al", 2.69]], "Al_at_the_top": {"height_A": 0.76, "neighbours_A": {"Al": [2.58, 2.69, 2.8, 3.08, 3.09, 3.33, 3.38], "Sc": [2.8, 2.93]}, "next_atom_beyond_those_A": 3.72, "Voronoi_volume_A3": 20.9}, "top_over_its_two_ends_eV": {"r²SCAN": [0.66, 0.12]}, "top_over_the_lowest_form_eV": {"r²SCAN": 1.12}}, {"hop": 3, "between_forms": ["F", "H"], "atoms_that_move_A": [["Al", 2.39], ["Ta", 1.57]], "Ta_at_the_top": {"height_A": 1.1, "neighbours_A": {"Al": [2.66, 2.76, 2.8, 2.82, 2.83, 2.99], "Sc": [2.88, 2.92, 2.99, 3.0]}, "next_atom_beyond_those_A": 3.54, "Voronoi_volume_A3": 18.1}, "top_over_its_two_ends_eV": {"r²SCAN": [0.74, 0.55]}, "top_over_the_lowest_form_eV": {"r²SCAN": 1.7}}, {"hop": 4, "between_forms": ["I", "J"], "atoms_that_move_A": [["Al", 2.12]], "Al_at_the_top": {"height_A": 0.46, "neighbours_A": {"Al": [2.6, 2.69], "Sc": [2.75, 2.95, 2.96]}, "next_atom_beyond_those_A": 3.26, "Voronoi_volume_A3": 21.6}, "top_over_its_two_ends_eV": {"r²SCAN": [0.46, 0.35]}, "top_over_the_lowest_form_eV": {"r²SCAN": 1.76}}], "lowest_route_along_[001]": {"hops_in_a_repeat": 14, "repeat_A": {"[001]": 4.09, "[1-20]": 0.0}, "highest_hop": 2, "migration_barrier_eV": {"r²SCAN": 1.12, "PBEsol": 0.93, "RPBE": 0.89}}, "lowest_route_along_[1-20]": {"hops_in_a_repeat": 22, "repeat_A": {"[001]": 0.0, "[1-20]": 9.14}, "highest_hop": 4, "migration_barrier_eV": {"r²SCAN": 1.76, "PBEsol": 1.41, "RPBE": 1.49}}}], "result": {"in the perfect crystal": {"migration_barrier_eV": {"r²SCAN": 1.56, "PBEsol": 1.5, "RPBE": 1.52}}, "along [001]": {"migration_barrier_eV": {"r²SCAN": 1.12, "PBEsol": 0.93, "RPBE": 0.89}}, "along [1-20]": {"migration_barrier_eV": {"r²SCAN": 1.76, "PBEsol": 1.41, "RPBE": 1.49}}, "segregation_energy_eV_negative_if_bound": {"r²SCAN": -1.32, "PBEsol": -1.32, "RPBE": -1.13}, "easiest_top_over_the_lowest_state_in_the_perfect_crystal_eV": {"r²SCAN": -0.2, "PBEsol": -0.39, "RPBE": -0.24}, "easiest_direction_less_the_perfect_crystal_eV": {"r²SCAN": -0.44, "PBEsol": -0.57, "RPBE": -0.63}, "agreement": "The methods agree on the sign. In r²SCAN, PBEsol and RPBE the migration barrier is lower along the boundary. They span 0.19 eV, or 30% of the largest.", "with_the_segregation_energy_counted": {"about": "That difference plus the segregation energy is the change in the activation energy of the flux that this defect carries, while it's dilute and in equilibrium with the perfect crystal. A strongly bound one soon fills its sites, and then gains less. Another defect may carry more.", "easiest_direction_less_the_perfect_crystal_eV": {"r²SCAN": -1.76, "PBEsol": -1.89, "RPBE": -1.76}, "agreement": "The methods agree on the sign. In r²SCAN, PBEsol and RPBE that flux has a lower activation energy along the boundary. They span 0.13 eV, or 7% of the largest."}, "log10_rates": {"about": "The common logarithm of (kT/h) exp(−E/kT), per second, with that migration barrier as E. The prefactor is assumed, and entropies and correlation are left out, so it may be off by a few powers of ten. It's for a defect that is already there.", "at_100_C": {"easiest direction": {"r²SCAN": -2.2, "PBEsol": 0.3, "RPBE": 0.9, "spread": 3.1}, "perfect crystal": {"r²SCAN": -8.2, "PBEsol": -7.4, "RPBE": -7.6, "spread": 0.8}}, "at_400_C": {"easiest direction": {"r²SCAN": 4.8, "PBEsol": 6.2, "RPBE": 6.5, "spread": 1.7}, "perfect crystal": {"r²SCAN": 1.5, "PBEsol": 1.9, "RPBE": 1.8, "spread": 0.4}}}}, "structures": {"of": "Ta in place of Al, with one Al vacancy, at the boundary, relaxed in r²SCAN", "cell_A": [[12.2598, 0.0, 0.0], [0.0, 9.1379, 0.0], [0.0, 0.0, 26.415]], "boundary_at_z_A": 13.21, "symbols": "Sc Sc Sc Sc Sc Sc Al Al Al Al Al Al Al Al Al Al Al Al Al Al Al Al Al Al Sc Sc Sc Sc Sc Sc Sc Sc Sc Sc Sc Sc Sc Sc Sc Sc Sc Sc Sc Sc Sc Sc Sc Sc Sc Sc Sc Sc Sc Sc Sc Sc Sc Sc Sc Sc Al Al Al Al Al Al Al Al Al Al Al Al Al Al Al Al Al Al Al Al Al Al Al Al Al Al Al Al Al Al Al Al Al Al Al Al Al Al Al Al Al Al Al Al Al Al Al Al Al Al Al Al Al Al Al Al Al Al Al Al Al Al Al Al Al Al Al Al Al Al Al Al Al Al Al Al Al Al Al Al Al Al Al Al Al Al Al Al Al Al Al Al Al Al Al Al Al Al Al Al Al Al Al Al Al Al Ta", "lowest_form_A": [[0.0, 8.48, 0.87], [0.0, 3.91, 25.54], [4.09, 8.48, 0.87], [4.09, 3.91, 25.54], [8.17, 8.48, 0.87], [8.17, 3.91, 25.54], [2.04, 1.54, 0.22], [2.04, 4.02, 1.26], [0.0, 2.27, 1.93], [0.0, 6.84, 24.49], [2.04, 8.59, 25.15], [2.04, 6.11, 26.2], [6.13, 1.54, 0.22], [6.13, 4.02, 1.26], [4.09, 2.27, 1.93], [4.09, 6.84, 24.49], [6.13, 8.59, 25.15], [6.13, 6.11, 26.2], [10.22, 1.54, 0.22], [10.22, 4.02, 1.26], [8.17, 2.27, 1.93], [8.17, 6.84, 24.49], [10.22, 8.59, 25.15], [10.22, 6.11, 26.2], [0.0, 5.03, 2.98], [0.0, 1.4, 4.76], [0.0, 6.87, 6.63], [0.01, 3.22, 8.41], [0.01, 8.66, 10.27], [-0.01, 5.32, 12.38], [-0.01, 0.7, 14.07], [0.02, 4.11, 16.06], [0.0, 7.76, 17.93], [0.0, 2.3, 19.79], [-0.0, 5.95, 21.65], [-0.0, 0.45, 23.43], [4.09, 5.03, 2.98], [4.09, 1.4, 4.76], [4.09, 6.88, 6.63], [4.1, 3.2, 8.48], [4.08, 8.7, 10.29], [4.11, 5.28, 12.35], [4.1, 0.64, 14.08], [4.04, 4.11, 16.07], [4.08, 7.76, 17.93], [4.08, 2.29, 19.8], [4.08, 5.95, 21.65], [4.08, 0.46, 23.43], [8.17, 5.03, 2.98], [8.17, 1.4, 4.76], [8.18, 6.88, 6.62], [8.16, 3.21, 8.48], [8.17, 8.7, 10.3], [8.15, 5.26, 12.35], [8.15, 0.7, 14.08], [8.17, 4.12, 16.14], [8.16, 7.76, 17.94], [8.17, 2.29, 19.8], [8.17, 5.95, 21.65], [8.17, 0.46, 23.44], [2.04, 6.93, 2.26], [2.04, 0.47, 2.87], [0.0, 7.8, 3.84], [2.04, 3.21, 3.89], [2.04, 5.94, 4.83], [2.04, 8.7, 5.66], [0.0, 4.13, 5.7], [2.06, 2.3, 6.63], [0.0, 0.48, 7.52], [2.06, 5.05, 7.58], [2.06, 7.83, 8.42], [2.01, 1.43, 9.42], [0.01, 5.91, 9.4], [2.02, 4.09, 10.44], [2.06, 6.77, 10.96], [2.0, 0.66, 12.02], [1.96, 3.14, 13.1], [2.06, 7.54, 13.41], [0.0, 6.88, 15.09], [2.06, 2.15, 15.48], [2.04, 8.68, 16.05], [-0.01, 1.36, 17.02], [2.04, 5.95, 16.98], [2.04, 3.24, 17.96], [2.04, 0.46, 18.84], [0.0, 5.03, 18.86], [2.04, 6.84, 19.77], [-0.0, 8.68, 20.69], [2.04, 4.12, 20.75], [2.04, 1.36, 21.59], [2.04, 7.77, 22.52], [-0.0, 3.23, 22.58], [2.04, 5.03, 23.54], [2.04, 2.36, 24.16], [6.13, 6.93, 2.26], [6.13, 0.47, 2.87], [4.09, 7.8, 3.84], [6.13, 3.21, 3.9], [6.13, 5.94, 4.83], [6.13, 8.7, 5.68], [4.09, 4.13, 5.72], [6.13, 2.31, 6.63], [4.08, 0.48, 7.54], [6.13, 5.04, 7.57], [6.13, 7.8, 8.42], [6.13, 1.39, 9.36], [4.09, 5.93, 9.4], [6.12, 4.12, 10.37], [6.12, 6.8, 10.96], [4.06, 2.34, 11.35], [6.12, 0.63, 11.96], [6.12, 3.08, 13.02], [6.14, 7.65, 13.4], [6.11, 5.19, 14.46], [4.06, 6.86, 15.1], [6.12, 2.21, 15.47], [6.12, 8.67, 16.05], [4.08, 1.36, 17.03], [6.12, 5.94, 17.08], [6.12, 3.22, 18.0], [6.12, 0.46, 18.84], [4.07, 5.03, 18.87], [6.12, 6.86, 19.79], [4.08, 8.68, 20.69], [6.12, 4.12, 20.74], [6.12, 1.36, 21.59], [6.12, 7.77, 22.52], [4.08, 3.23, 22.58], [6.13, 5.03, 23.54], [6.13, 2.36, 24.16], [10.22, 6.93, 2.26], [10.22, 0.47, 2.87], [8.18, 7.8, 3.84], [10.22, 3.21, 3.89], [10.22, 5.94, 4.83], [10.22, 8.7, 5.66], [8.17, 4.13, 5.73], [10.21, 2.3, 6.63], [8.18, 0.48, 7.54], [10.21, 5.05, 7.59], [10.21, 7.83, 8.42], [10.27, 1.43, 9.4], [8.17, 5.93, 9.4], [10.26, 4.09, 10.4], [10.2, 6.78, 10.95], [8.18, 2.34, 11.32], [10.26, 0.68, 11.97], [10.32, 3.09, 13.02], [10.17, 7.67, 13.4], [10.21, 5.22, 14.45], [8.17, 6.9, 15.13], [10.2, 2.2, 15.47], [10.22, 8.68, 16.05], [8.17, 1.36, 17.04], [10.22, 5.94, 17.07], [10.22, 3.22, 17.99], [10.22, 0.46, 18.84], [8.17, 5.03, 18.89], [10.22, 6.86, 19.79], [8.17, 8.68, 20.7], [10.22, 4.12, 20.74], [10.21, 1.36, 21.59], [10.21, 7.77, 22.52], [8.17, 3.22, 22.58], [10.21, 5.03, 23.54], [10.22, 2.36, 24.15], [0.01, 2.35, 11.26]], "top_of_the_easiest_route_A": [[0.0, 8.48, 0.87], [0.0, 3.91, 25.54], [4.09, 8.48, 0.87], [4.09, 3.91, 25.54], [8.17, 8.48, 0.87], [8.17, 3.91, 25.54], [2.04, 1.54, 0.22], [2.04, 4.02, 1.26], [0.0, 2.27, 1.93], [0.0, 6.84, 24.49], [2.04, 8.59, 25.15], [2.04, 6.11, 26.2], [6.13, 1.54, 0.22], [6.13, 4.02, 1.26], [4.09, 2.27, 1.93], [4.09, 6.84, 24.49], [6.13, 8.59, 25.15], [6.13, 6.11, 26.2], [10.22, 1.54, 0.22], [10.22, 4.02, 1.26], [8.17, 2.27, 1.93], [8.17, 6.84, 24.49], [10.22, 8.59, 25.15], [10.22, 6.11, 26.2], [0.0, 5.02, 2.98], [0.0, 1.38, 4.76], [0.01, 6.84, 6.64], [0.01, 3.18, 8.48], [-0.02, 8.66, 10.34], [-0.03, 5.05, 12.26], [-0.08, 1.03, 14.06], [0.08, 4.14, 15.94], [0.0, 7.79, 17.95], [0.0, 2.32, 19.8], [0.0, 5.97, 21.64], [-0.0, 0.47, 23.44], [4.08, 5.02, 2.98], [4.08, 1.38, 4.76], [4.08, 6.85, 6.64], [4.08, 3.18, 8.47], [4.07, 8.65, 10.29], [4.19, 5.19, 12.29], [4.16, 0.74, 14.11], [3.99, 4.14, 15.98], [4.07, 7.81, 17.92], [4.08, 2.32, 19.81], [4.08, 5.97, 21.65], [4.09, 0.47, 23.44], [8.17, 5.02, 2.99], [8.17, 1.38, 4.76], [8.18, 6.85, 6.61], [8.17, 3.18, 8.47], [8.2, 8.67, 10.31], [8.14, 5.22, 12.33], [8.14, 0.82, 14.06], [8.2, 4.18, 16.12], [8.18, 7.79, 17.94], [8.17, 2.33, 19.81], [8.17, 5.97, 21.64], [8.17, 0.47, 23.44], [2.04, 6.92, 2.26], [2.04, 0.46, 2.87], [0.0, 7.79, 3.85], [2.04, 3.2, 3.9], [2.04, 5.92, 4.83], [2.04, 8.68, 5.69], [0.0, 4.1, 5.72], [2.04, 2.27, 6.63], [0.01, 0.45, 7.55], [2.04, 5.01, 7.57], [2.03, 7.77, 8.49], [2.03, 1.36, 9.41], [0.08, 5.91, 9.45], [2.08, 4.08, 10.47], [2.02, 6.91, 11.42], [0.11, 2.3, 11.34], [2.02, 0.5, 12.13], [2.06, 5.48, 14.22], [0.36, 7.41, 13.97], [2.07, 2.14, 15.51], [1.97, 8.62, 15.91], [0.0, 1.37, 17.03], [2.04, 6.01, 16.98], [2.04, 3.26, 17.96], [2.04, 0.49, 18.84], [0.02, 5.06, 18.82], [2.04, 6.88, 19.78], [0.0, 8.71, 20.7], [2.04, 4.15, 20.73], [2.04, 1.38, 21.59], [2.04, 7.79, 22.52], [-0.0, 3.24, 22.57], [2.04, 5.04, 23.54], [2.04, 2.37, 24.16], [6.13, 6.92, 2.26], [6.13, 0.46, 2.87], [4.08, 7.79, 3.85], [6.13, 3.19, 3.89], [6.12, 5.92, 4.83], [6.12, 8.68, 5.67], [4.09, 4.11, 5.72], [6.12, 2.28, 6.62], [4.06, 0.45, 7.54], [6.12, 5.03, 7.58], [6.14, 7.78, 8.42], [6.12, 1.37, 9.34], [4.02, 5.92, 9.44], [6.12, 4.09, 10.33], [6.14, 6.78, 10.94], [4.02, 2.27, 11.3], [6.11, 0.6, 11.93], [6.01, 3.05, 13.05], [6.16, 7.67, 13.4], [6.15, 5.22, 14.45], [4.11, 6.97, 15.08], [6.14, 2.27, 15.51], [6.14, 8.73, 16.07], [4.1, 1.39, 17.05], [6.1, 5.99, 17.04], [6.11, 3.28, 17.99], [6.13, 0.49, 18.85], [4.06, 5.06, 18.84], [6.12, 6.88, 19.78], [4.08, 8.7, 20.69], [6.12, 4.15, 20.74], [6.13, 1.38, 21.59], [6.13, 7.78, 22.52], [4.08, 3.24, 22.58], [6.13, 5.04, 23.54], [6.13, 2.37, 24.16], [10.22, 6.92, 2.26], [10.22, 0.46, 2.87], [8.17, 7.79, 3.84], [10.22, 3.19, 3.89], [10.22, 5.92, 4.83], [10.22, 8.68, 5.68], [8.17, 4.11, 5.72], [10.22, 2.28, 6.62], [8.18, 0.45, 7.54], [10.23, 5.02, 7.59], [10.22, 7.77, 8.43], [10.22, 1.36, 9.32], [8.17, 5.91, 9.38], [10.21, 4.05, 10.35], [10.22, 6.69, 10.94], [8.13, 2.34, 11.29], [10.21, 0.77, 11.93], [10.15, 3.15, 13.12], [10.04, 7.79, 13.3], [10.3, 5.41, 14.41], [8.16, 6.95, 15.12], [10.18, 2.25, 15.54], [10.26, 8.71, 16.01], [8.17, 1.39, 17.05], [10.25, 5.98, 17.04], [10.24, 3.28, 18.0], [10.22, 0.5, 18.84], [8.18, 5.07, 18.87], [10.23, 6.88, 19.78], [8.17, 8.71, 20.69], [10.22, 4.14, 20.74], [10.22, 1.38, 21.59], [10.22, 7.79, 22.52], [8.17, 3.24, 22.58], [10.21, 5.04, 23.54], [10.22, 2.37, 24.15], [2.15, 3.1, 13.11]]}, "run_times": ["search for forms and paths on the learned potential PET-MAD (167 atoms): 3,914 s on 16 vCPUs (AMD EPYC).", "r²SCAN relaxations of forms, paths and saddles in the DFT code, 13 runs (167 atoms): 10 to 105 s each on one H100.", "force constants on the learned potential PET-MAD, from which DFT's optimiser starts, 11 runs (167 atoms): 45 to 373 s each on 8 vCPUs (AMD EPYC, Intel Xeon).", "search for forms and paths on the learned potential PET-MAD, 11 runs (107 to 167 atoms): 3 to 493 s each on 8 vCPUs (AMD EPYC, Intel Xeon).", "r²SCAN single point, with a search for lower electronic states, in the DFT code, 25 runs (167 atoms): 27 to 42 s each on one H100.", "PBEsol stresses of the perfect crystal, for its lattice, in the DFT code (4 atoms): 5 s on 16 vCPUs (AMD EPYC).", "PBEsol single point, with a search for lower electronic states, in the DFT code, 16 runs (167 atoms): 17 to 34 s each on one H100.", "RPBE stresses of the perfect crystal, for its lattice, in the DFT code (4 atoms): 5 s on 16 vCPUs (AMD EPYC).", "RPBE single point, with a search for lower electronic states, in the DFT code, 16 runs (167 atoms): 18 to 20 s each on one H100.", "r²SCAN single point, with a search for lower electronic states, in the DFT code (168 atoms): 498 s on 16 vCPUs (AMD EPYC).", "PBEsol single point, with a search for lower electronic states, in the DFT code (168 atoms): 15 s on one H200.", "RPBE single point, with a search for lower electronic states, in the DFT code (168 atoms): 15 s on one H200.", "r²SCAN relaxations of forms, paths and saddles in the DFT code, 3 runs (107 atoms): 132 to 182 s each on 8 vCPUs (AMD EPYC 9755).", "r²SCAN single point, with a search for lower electronic states, in the DFT code, 4 runs (107 to 108 atoms): 149 to 640 s each on 8 vCPUs (AMD EPYC, AMD EPYC 9755).", "PBEsol single point, with a search for lower electronic states, in the DFT code, 3 runs (107 to 108 atoms): 85 to 126 s each on 8 vCPUs (AMD EPYC, AMD EPYC 9755).", "RPBE single point, with a search for lower electronic states, in the DFT code, 3 runs (107 to 108 atoms): 95 to 202 s each on 8 vCPUs (AMD EPYC, Intel Xeon 6975P-C)."]}